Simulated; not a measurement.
{"formula": "Fr2Al2Sb2O7", "space_group": "P-3m1", "property": "effective masses", "method": {"name": "r²SCAN without spin–orbit coupling or phonons, as the bare bands' conductivity masses, averaged over each edge's carriers at 300 K", "program": "The DFT code and BoltzTraP2 26.3.1"}, "notes": ["A carrier's mass is the harmonic mean over directions.", "The distance to the next band is the least at one k-point, among the states within 0.1 eV of the edge.", "Values are capped at 50 mₑ. A heavier mass is only rough, and the interpolation's noise can make it far too light.", "Coordinates of k are in the reciprocal axes of the conventional cell.", "The remaining notes are on the crystal's structure and ground state.", "Nearly all the compounds of Fr from which the hull is built are copies of like elements' compounds, so a missing competing phase is likelier than usual.", "The gap in r²SCAN is typically 20 to 30% too narrow, by our tests."], "caution": "Some of these results are doubtful; see the notes after them.", "values": {"electron_mass_mₑ": 0.82, "electron_masses_by_direction_mₑ": {"in the ab plane": 0.65, "along c": 1.7}, "electron_density_of_states_mass_mₑ": 1.3, "effective_density_of_conduction_states_at_300_K_per_cm3": 3.9e+19, "conduction_bottom_at": "K", "distance_to_the_next_conduction_band_eV": 1.13, "hole_mass_mₑ": 10, "hole_masses_by_direction_mₑ": {"in the ab plane": 7.1, "along c": "over 50"}, "hole_density_of_states_mass_mₑ": 21, "effective_density_of_valence_states_at_300_K_per_cm3": 2.4e+21, "valence_top_at": "near k = (0.22, 0.22, 0.44)", "distance_to_the_next_valence_band_eV": 0.0}, "structure": {"cell": {"a": 5.739, "c": 9.33}, "sites": [["Fr", "2d", "1/3", "2/3", 0.3953], ["Al", "2c", 0, 0, 0.1829], ["Sb", "2d", "1/3", "2/3", 0.8592], ["O", "1a", 0, 0, 0], ["O", "6i", 0.1668, 0.8332, 0.7473]], "relaxed_in": "r²SCAN", "starting_structure": "a guess, made by putting other elements into another crystal's structure, with its cell estimated from like compounds, by learned potentials and a fit to DFT's volumes"}, "ground_state": {"method": "r²SCAN", "program": "dft", "energy_above_hull_meV_per_atom": 0, "magnetic_order": "none"}, "notes_on_the_results": {"notes": ["Holes, whose edge lies at a point near k = (0.22, 0.22, 0.44): 7.06 mₑ in the ab plane and 91 along c, with a harmonic mean of 10.2. Their density-of-states mass, with all bands and valleys, is 20.7 mₑ. At the edge's own wavevector, the next band lies 0.21 eV lower. Among the states within 0.1 eV of the edge, that vertical distance falls to zero."], "on_the_method": {"known_error": "We have no test on bands as narrow as its holes', whose masses depend strongly on the functional, and whose real carriers often hop as small polarons, while in our tests the electrons' masses of 12 semiconductors were 8% off HSE06's."}}, "run_times": {"this_property": ["r²SCAN single point with band energies, 2 runs (13 atoms, 48 k-points): 8 s (bands at 31 k-points) and 13 s (bands at 1 k-point) on 4 vCPUs.", "r²SCAN single point with band energies, 4 runs (13 atoms, 48 k-points): from 15 s (bands at 209 k-points) to 33 s (bands at 320 k-points) on 16 vCPUs (Intel Xeon), summing to 83 s.", "BoltzTraP2, band interpolation and Boltzmann transport (13 atoms, 6 bands, 406 irreducible k-points): 4 s on 4 vCPUs (AMD EPYC).", "Together these used 24 vCPU-minutes."]}}